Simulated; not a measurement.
{"film": "amorphous Ga–Zn oxide (Ga:Zn = 1:2)", "defect": "an added N₂ molecule", "series": "N₂ molecules in amorphous Ga–Zn oxide (Ga:Zn = 1:2), from site to site", "method": "Plane-wave PAW DFT in our DFT code, at the one k-point (¼, ¼, ¼) and at the film's own fixed lattice. r²SCAN found the structures, with the middle of a smooth cutoff at 330 eV in the searches and then at 540 eV. HSE06, DD-PBE0 and HISS are single points at those structures, at 510 eV. DD-PBE0 has 1/ε∞ = 0.302 of exact exchange, by the film's calculated ε∞, and HISS is a double range-separated hybrid. An even number of electrons was relaxed without spin, and then tested for a lower magnetic state in r²SCAN, but not in the hybrids. \"HSE06, relaxed\" is no single point, but has each structure converged again in HSE06. At each charge DFT relaxed starting structures about the site. Where a first round of those gave a form of the wanted sort, with an even number of electrons, a learned potential proposed more. The lowest form of that sort was taken, which needn't be the lowest in the cell. Where hops were searched, it then settled, step by step, into any lower minimum that it reaches with its charge kept, either over less than 0.2 eV or, if that minimum is no hop away, by a way no higher than its lowest hop. The film wasn't annealed about it. Only whole, neutral N₂ was searched. The first starts lay within about 3.5 Å of the chosen O, and were followed wherever they relaxed to. No dispersion correction was added, which would lower a molecule's energy in the film. Its turning and rattling are treated as harmonic vibrations, which is crude in a wide void. A formation energy counts from the free molecule at rest. The edges are from a 2×2×2 mesh through Γ. Electrons that spread over more than a quarter of the atoms are the band's, and give no value. Atoms' charges and spins, lengths and harmonic wavenumbers are r²SCAN's, the last with all but the defect's own atoms held. A free energy adds the ideal gases, those atoms' modes and an O₂'s spin states, less the chosen O's three modes for each O of the film that those atoms include or replace, and no other change in the film's vibrations or edges. To see whether the glass itself had relaxed, each of r²SCAN's forms was undone and relaxed, which can miss a gain. A form one hop away wasn't, and may include one. It's the end of a hop that was recorded, and others may end lower. In, Ga and Zn count as bonded to O, F or N within 2.65, 2.35 and 2.5 Å, and to Cl within 0.35 more. Two anions are bonded within 2.1 Å, or 2.3 with Cl. A metal's count of O leaves out an added O₂. Its bond to O is broken or made if it passes that length by 0.15 Å on both sides. Coordinates are in Å from the middle of the defect's anions, or from the O that has most of a lone hole, as are a form's distances to the chosen site and to other forms. The film's change leaves out any atom that is added or taken out, with its bonds.", "film's_making": "The film is modelled by 7 cubic, periodic and stoichiometric cells of 156 atoms, with no surface and no hydrogen of their own. A learned potential cooled each from a melt, at 30 K/ps from 1,900 to 700 K, at no pressure. Most compositions were cooled more slowly, but those like this one then tend to crystallise. 1 more of this film's cells was dropped for beginning to crystallise. r²SCAN relaxed the cells to zero pressure, though a cube keeps a shear stress of about 1 GPa, and aged them: it put a vacancy (neutral, and +2) or a proton at each O, or a hydride beside each metal atom, relaxed, undid that and relaxed again, and kept any form that was over 0.04 eV lower with no O–O or metal–metal bond. A wider search can still find lower ones. A sputtered or ALD film isn't made so, and its structure may differ.", "known_errors": "At 30 sites of ten such defects in three compositions, r²SCAN's search was repeated with up to twice the starts and other random shakes. Of their 55 forms, 51 kept their energy within 0.05 eV. The other four differed by 0.3 to 0.5 eV (20 to 35% of r²SCAN's mean gap), two each way, so a search can miss a lower form. In cells four times as large, relaxed again in r²SCAN at the lower cutoff and with no new search, 55 formation energies moved by 0.13 eV, and 39 levels by 0.12 (root mean squares; both about 9% of that gap). Those of charged added O, of two holes and of two trapped electrons moved by up to 0.5. At the same structures, 16 r²SCAN levels differed in VASP by 0.04 eV, and 47 formation energies by 0.08 (root mean squares; 3 and 6% of that gap).", "lab_check": "No energy or level of this defect in an amorphous film was compared with a measurement, so those and their trends with composition are unchecked.", "cell": {"atoms": "Ga24 Zn48 O84", "side_Å": 12.45, "film's_density_g/cm³": 5.14}, "site": "cell 2, site 140, an O that was chosen beside its cell's widest void", "cell's_gap_eV": {"r²SCAN": 1.56, "HSE06": 2.76, "DD-PBE0": 3.97, "HISS": 3.69, "HSE06, relaxed": 2.79}, "charges": [{"charge": "0", "starting_structures": "36", "it_is": "an N₂ molecule", "bonds": ["N–N at 1.094 Å"], "its_anions": [{"atom": "N", "its_metals_(and_how_many_O_each_has)": "none", "Bader_charge_e": -0.04}, {"atom": "N", "its_metals_(and_how_many_O_each_has)": "Zn at 2.47 Å (4 O)", "Bader_charge_e": -0.05}], "from_the_chosen_site_Å": 3.93, "film's_change": {"furthest_move": "Zn by 2.37 Å", "move_over_0.5_Å": "3 Zn and 3 O", "bonds_broken": "3 Zn–O", "bonds_made": "5 Zn–O"}, "atoms_within_3.5_Å_xyz": "N -0.26 0.34 -0.34; N 0.26 -0.34 0.34; O 2.73 -0.10 -0.16; O 0.50 -0.72 -2.71; O 1.10 2.63 -0.51; O -1.55 -1.81 1.66; Zn 0.22 -2.52 1.50; O -2.86 -0.33 -0.73; Ga -2.73 1.28 0.15; O -2.03 1.28 1.88; Zn -0.36 2.64 -1.72; Ga 2.64 1.68 -0.61; Ga -1.61 -0.33 2.74; Zn 0.01 -2.53 -2.19; O 0.20 -3.45 -0.29", "its_own_atoms'_wavenumbers_cm⁻¹": [2381, 309, 237, 181, 125, 82], "formation_energy_eV": {"r²SCAN": 0.65, "HSE06": 0.99, "DD-PBE0": 0.93, "HISS": 0.83, "HSE06, relaxed": 0.98}, "to_add_for_a_free_energy_eV": {"against": "1 bar of N₂"}}], "note_on_the_runs": "A run of rough relaxations has up to four, with the time of all and the steps of the longest.", "run_times": ["rough r²SCAN relaxations of a search, in our DFT code, 12 runs (156 to 158 atoms): 60 to 1,182 s each on 4 vCPUs (AMD EPYC, Intel Xeon).", "relaxations with a learned potential, and not DFT (158 atoms): 7 s on one shared H100.", "r²SCAN relaxation and single point, in our DFT code, 3 runs (156 to 158 atoms): 138 to 346 s each on 8 vCPUs (AMD EPYC, Intel Xeon).", "single points in HSE06, DD-PBE0, HISS, with the search for lower states, in our DFT code (158 atoms): 45 s on one H100.", "HSE06 relaxation and single point, in our DFT code (158 atoms): 28 s on one H100.", "r²SCAN force constants by finite differences, in our DFT code, 2 runs (156 to 158 atoms): 189 to 292 s each on 8 vCPUs (AMD EPYC).", "the molecule N₂ in each method, with its modes, in our DFT code (2 atoms): 148 s on 8 vCPUs (AMD EPYC).", "single points in HSE06, DD-PBE0, HISS, with the search for lower states, in our DFT code (156 atoms): 1,598 s on 16 vCPUs (Intel Xeon).", "HSE06 relaxation and single point, in our DFT code (156 atoms): 1,850 s on 16 vCPUs (Intel Xeon).", "single points in r²SCAN, HSE06, DD-PBE0, HISS, with the search for lower states, in our DFT code (156 atoms): 100 s on one H100.", "single points in HSE06, with the search for lower states, in our DFT code (156 atoms): 37 s on one H100."]}